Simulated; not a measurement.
{"material": "Pnma Cr₃C(010) on P6₃/mmc AgCoO₂(0001)", "family": "metals on semiconductors and insulators", "design": {"substrate": "AgCoO2", "film": "Cr3C", "fit": 1}, "method": "One abrupt interface between two stoichiometric slabs in vacuum, at 0 K, with the film strained to the substrate. Indices are on the axes of each space group's standard setting. Each crystal was relaxed beforehand in r²SCAN+rVV10 in VASP. The learned potential PET-MAD ranked its faces and endings, and with D3 chose the arrangement, and but for magnetic metals and some other magnets set the film's thinning and inner displacements and each slab's far face, which DFT holds as they are. r²SCAN+rVV10 in our DFT code (PAW, 480 eV, dipole correction) relaxed up to 6 Å on each side of the interface, and the same atoms of each slab alone, for up to three pairs of endings. The values are those of the pair with the highest work of separation less the cost of its two cuts, which is the potential's less what the bare slabs gain in DFT. Band edges are those of the unstrained bulk crystals in HSE06, plus any spin–orbit shift from r²SCAN in VASP, lined up by the atoms' potentials in each slab's middle, and followed to the interface along any field there.", "check_against_measurements": {"summary": "The barriers were compared with published measurements on 249 pairs, whatever face was measured and with a pair's two barriers related by its measured gap, and were 0.45 eV off for electrons and 0.53 for holes (root mean square), with the largest misses on wide gaps. Their differences between two substrates under one metal beat predicting none, though for electrons only narrowly without the gaps of over 5 eV, but those between two metals on one substrate didn't: they were 0.44 eV off against 0.38, though 70% of those measured at 0.2 eV or more had the right sign. The works were compared with those of 62 pairs, mostly from liquid drops on ceramics or glass and then raised by 28% (the median by which the solid metals' calculated surface energies exceed their liquids' measured surface tensions), and were 0.76 J/m² too high on average, most of all on nitrides, SiC and diamond, and their differences were worse than predicting none (1.04 against 0.54 J/m²). The dipole is unchecked. Where two metals' barriers were calculated to differ by 0.65 eV or more, the measured difference was typically a third of that, so a ranking of metals is the calculation's, and may not hold in real contacts. The 25 electron barriers that were calculated at 0.6 eV or less, with 1.5 eV or more for holes, were 0.5 eV too low on average. About a fifth of the library was added after this comparison: most of its magnets, ordered alloys and semimetals, every crystal of over 24 atoms, and those with Pr, Nd or a noble gas. Eleven electron barriers with those metals, seven of them Cr's, were then 0.77 eV off, or 0.43 without Cr on BN, which was 2.2 eV too low. Three more were stopped unfinished.", "properties": {"electron barrier": {"bar": "missed, with an error in a change of substrate of 0.63 eV, against a bar of 0.40 and 1.31 for predicting no change", "least_change_taken_as_resolved": "0.65 eV"}, "hole barrier": {"bar": "missed, with an error in a change of substrate of 0.80 eV, against a bar of 0.40 and 1.71 for predicting no change", "least_change_taken_as_resolved": "0.8 eV"}}, "failed": {"a barrier's change between two metals on one substrate": "an error of 0.44 eV, against a bar of 0.40 and 0.38 for predicting no change", "work of separation": "an error in a change of 1.04 J/m², against a bar of 0.45 and 0.54 for predicting no change"}}, "known_limit": "Against measurements of liquid metals on crystals with a gap, this method's works of separation did worse than predicting no change. They are those of ideal, clean faces, and can be many times the measured ones, above all on diamond, SiC and nitrides.", "warnings": ["Nothing tests how far the two crystals would react in time, or whether this interface could be grown. Other faces, endings or oxygen contents can give very different values."], "caution": "Some of these results are doubtful; see the notes after them.", "substrate": {"formula": "AgCoO2", "space_group": "P6_3/mmc", "lattice_lengths_A": [2.853, 2.853, 12.242], "face": "(0001)", "cells_in_the_ending": 2, "outer_planes_before_relaxing": "Ag, O₂ at 2.1 Å", "on_the_relaxed_bare_face": "each element's outermost atom lies at a depth of 0.0 Å for Ag, 1.7 Å for O and 2.7 Å for Co", "hse06_gap_eV": 2.8, "r2scan_rvv10_gap_without_spin_orbit_coupling_eV": 1.12, "spin_orbit_coupling_included": true, "bare_ionisation_energy_eV": 5.35, "bare_electron_affinity_eV": 2.55}, "film": {"formula": "Cr3C", "space_group": "Pnma", "lattice_lengths_A": [5.187, 6.558, 4.47], "face": "(010)", "cells_in_the_ending": 1, "outer_planes_before_relaxing": "Cr₂, Cr₂ at 0.7 Å, Cr₂C₂ at 2.0 Å", "on_the_relaxed_bare_face": "each element's outermost atom lies at a depth of 0.0 Å for Cr and 2.0 Å for C", "note": "The lattice lengths are the unstrained crystal's, and the bare levels the strained film's.", "bare_work_function_eV": 4.49}, "fit": "2 cells of Cr₃C(010) on 6 of AgCoO₂(0001), with [100] along [1-100], in 42.3 Å² and 160 atoms; the film is strained by −4.3% and −4.7% in the plane and +5.1% along its normal", "values": {"electron_barrier_eV": 1.5, "hole_barrier_eV": 1.3, "work_of_separation_J_per_m2": 3.24, "shortest_distance_across_A": 2.57, "interface_dipole_eV": 0.44}, "standard_errors": {}, "definitions": {"electron_barrier_eV": "The substrate's conduction edge less the Fermi level.", "hole_barrier_eV": "The Fermi level less the substrate's valence edge.", "work_of_separation_J_per_m2": "The energy to part the interface into two relaxed slabs, with the film still strained.", "shortest_distance_across_A": "The shortest distance between an atom of the substrate and one of the film.", "interface_dipole_eV": "How far joining raises the film's levels against the substrate's, from where a common vacuum level puts them."}, "search": ["the learned potential PET-MAD, with D3's dispersion, relaxed 48 placings of 3 pairs of endings, and has a work of separation of 3.26 J/m² for this one", "AgCoO₂(0001) is made neutral by a partly filled outer plane, and ends, before relaxing and in 2 cells of its face, in Ag, O₂ at 2.1 Å", "Cr₃C ends, before relaxing and in one cell of its face, in Cr₂, Cr₂ at 0.7 Å, Cr₂C₂ at 2.0 Å"], "other_endings": ["in the same DFT with Cr₃C ending in Cr₂, Cr₂C₂ at 1.3 Å, Cr₂ at 2.6 Å, which ranks 0.53 J/m² behind: electron barrier 1.49 eV, hole barrier 1.31 eV, dipole +0.12 eV and work of separation 3.12 J/m², with a bare work function of 4.16 eV for Cr₃C and Cr–Ag nearest across (its joined cell's furthest atom, of Ag, moved 2.78 Å; less sure, for states deep in a bare slab's gap, a rearranged joined cell and a rearranged bare slab)", "in the same DFT with Cr₃C ending in Cr₂C₂, Cr₂ at 1.3 Å, Cr₂ at 2.0 Å, which ranks 1.08 J/m² behind: electron barrier 1.50 eV, hole barrier 1.30 eV, dipole +0.05 eV and work of separation 2.28 J/m², with a bare work function of 4.10 eV for Cr₃C and C–Ag nearest across (its joined cell's furthest atom, of Ag, moved 1.74 Å; less sure, for states deep in a bare slab's gap, a rearranged joined cell and a rearranged bare slab)"], "bonding": "shortest distance across 2.57 Å (Cr–Ag, the film's atom first); contacts within 1.17 times their covalent radii and 0.7 Å of both atoms' shortest: Cr–Ag 35.5 per nm² at 2.57–3.20 Å", "structure": {"cell_A": [[0.0, 4.941, 0.0], [-8.559, 0.0, 0.0], [0.0, 0.0, 51.2]], "symbols": "Ag O O Co Co O O Ag Ag O O Co Co O O Ag Ag O O Co Co O O Ag Ag O O Co Co O O Ag Ag O O Co Co O O Ag Ag O O Co Co O O Ag Ag O O Co Co O O Ag Ag O O Co Co O O Ag Ag O O Co Co O O Ag Ag O O Co Co O O Ag Ag O O Co Co O O Ag Ag O O Co Co O O Ag Cr Cr C C Cr Cr Cr Cr Cr Cr C C Cr Cr Cr Cr Cr Cr C C Cr Cr Cr Cr Cr Cr C C Cr Cr Cr Cr Cr Cr C C Cr Cr Cr Cr Cr Cr C C Cr Cr Cr Cr Cr Cr C C Cr Cr Cr Cr Cr Cr C C Cr Cr Cr Cr", "substrate_atoms": 96, "positions_from_the_learned_potential_A": [[-4.27, 0.67, 6.73], [-4.28, 4.15, 8.45], [-5.71, 1.62, 8.41], [-5.71, 0.0, 9.41], [-4.28, 2.48, 9.35], [-4.28, 0.84, 10.33], [-5.71, 3.28, 10.32], [-4.28, 0.82, 12.42], [-5.71, 3.29, 12.42], [-4.28, 0.82, 14.53], [-5.71, 3.29, 14.53], [-5.71, 0.0, 15.48], [-4.28, 2.47, 15.48], [-4.28, 4.12, 16.44], [-5.71, 1.65, 16.44], [-4.28, 4.12, 18.55], [-5.71, 1.65, 18.55], [-4.28, 4.12, 20.65], [-5.71, 1.65, 20.65], [-5.71, 0.0, 21.61], [-4.28, 2.47, 21.61], [-4.28, 0.82, 22.56], [-5.71, 3.29, 22.56], [-4.28, 0.82, 24.67], [-5.71, 3.29, 24.67], [-4.27, 0.84, 26.75], [-5.7, 3.3, 26.74], [-5.71, 0.01, 27.68], [-4.28, 2.48, 27.71], [-4.29, 4.12, 28.64], [-5.72, 1.65, 28.64], [-5.57, 4.18, 30.45], [-1.42, 0.67, 6.73], [-1.43, 4.15, 8.45], [-2.85, 1.62, 8.41], [-2.85, 0.0, 9.41], [-1.43, 2.48, 9.35], [-1.43, 0.84, 10.33], [-2.85, 3.28, 10.32], [-1.43, 0.82, 12.42], [-2.85, 3.29, 12.42], [-1.43, 0.82, 14.53], [-2.85, 3.29, 14.53], [-2.85, 0.0, 15.48], [-1.43, 2.47, 15.48], [-1.43, 4.12, 16.44], [-2.85, 1.65, 16.44], [-1.43, 4.12, 18.55], [-2.85, 1.65, 18.55], [-1.43, 4.12, 20.65], [-2.85, 1.65, 20.65], [-2.85, 0.0, 21.61], [-1.43, 2.47, 21.61], [-1.43, 0.82, 22.56], [-2.85, 3.29, 22.56], [-1.43, 0.82, 24.67], [-2.85, 3.29, 24.67], [-1.43, 0.81, 26.77], [-2.86, 3.31, 26.76], [-2.85, 0.01, 27.73], [-1.43, 2.48, 27.7], [-1.45, 4.1, 28.68], [-2.86, 1.67, 28.65], [-2.31, 2.75, 30.51], [-7.12, 0.67, 6.73], [-7.13, 4.15, 8.45], [-0.0, 1.62, 8.41], [-0.0, 0.0, 9.41], [-7.13, 2.48, 9.35], [-7.13, 0.84, 10.33], [-0.0, 3.28, 10.32], [-7.13, 0.82, 12.42], [-0.0, 3.29, 12.42], [-7.13, 0.82, 14.53], [-0.0, 3.29, 14.53], [0.0, 0.0, 15.48], [-7.13, 2.47, 15.48], [-7.13, 4.12, 16.44], [-8.56, 1.65, 16.44], [-7.13, 4.12, 18.55], [-8.56, 1.65, 18.55], [-7.13, 4.12, 20.65], [-8.56, 1.65, 20.65], [0.0, 0.0, 21.61], [-7.13, 2.47, 21.61], [-7.13, 0.82, 22.56], [-0.0, 3.29, 22.56], [-7.13, 0.82, 24.67], [-0.0, 3.29, 24.67], [-7.15, 0.82, 26.74], [-0.01, 3.31, 26.75], [-0.01, 4.94, 27.73], [-7.14, 2.48, 27.67], [-7.12, 4.11, 28.66], [-8.55, 1.65, 28.64], [-7.18, 1.68, 30.42], [-6.87, 2.7, 44.47], [-5.86, 0.22, 44.47], [-3.36, 0.92, 44.38], [-5.1, 3.39, 44.38], [-3.77, 4.3, 43.32], [-4.68, 1.83, 43.32], [-6.8, 1.22, 42.44], [-5.93, 3.69, 42.44], [-3.78, 2.93, 41.15], [-4.66, 0.46, 41.15], [-7.1, 4.66, 41.14], [-5.63, 2.19, 41.14], [-5.91, 3.68, 39.82], [-6.82, 1.21, 39.82], [-4.68, 1.88, 39.01], [-3.77, 4.35, 39.01], [-6.82, 2.66, 37.69], [-5.91, 0.19, 37.69], [-3.49, 0.91, 37.7], [-4.96, 3.38, 37.69], [-3.76, 4.37, 36.4], [-4.65, 1.88, 36.4], [-6.83, 1.29, 35.61], [-5.89, 3.71, 35.6], [-3.85, 2.99, 34.23], [-4.7, 0.53, 34.27], [-7.1, 4.71, 34.43], [-5.72, 2.25, 34.23], [-6.07, 3.77, 32.97], [-6.85, 1.13, 32.95], [-4.87, 1.89, 32.1], [-3.73, 4.2, 32.33], [-2.59, 2.7, 44.47], [-1.58, 0.22, 44.47], [-7.64, 0.92, 44.38], [-0.82, 3.39, 44.38], [-8.05, 4.3, 43.32], [-0.4, 1.83, 43.32], [-2.52, 1.22, 42.44], [-1.65, 3.69, 42.44], [-8.06, 2.93, 41.15], [-0.38, 0.46, 41.15], [-2.82, 4.66, 41.14], [-1.35, 2.19, 41.14], [-1.63, 3.68, 39.82], [-2.54, 1.21, 39.82], [-0.4, 1.88, 39.01], [-8.05, 4.35, 39.01], [-2.54, 2.66, 37.69], [-1.63, 0.19, 37.69], [-7.77, 0.91, 37.7], [-0.68, 3.38, 37.69], [-8.07, 4.35, 36.38], [-0.4, 1.89, 36.4], [-2.51, 1.26, 35.49], [-1.67, 3.7, 35.49], [-8.03, 2.96, 34.2], [-0.39, 0.47, 34.2], [-2.79, 4.7, 34.21], [-1.37, 2.22, 34.17], [-1.48, 3.76, 32.87], [-2.72, 1.29, 32.89], [-0.49, 1.59, 32.26], [-8.15, 4.16, 31.79]], "relaxed_positions_A": [[-4.27, 0.67, 6.73], [-4.28, 4.15, 8.45], [-5.71, 1.62, 8.41], [-5.71, 0.0, 9.41], [-4.28, 2.48, 9.35], [-4.28, 0.84, 10.33], [-5.71, 3.28, 10.32], [-4.28, 0.82, 12.42], [-5.71, 3.29, 12.42], [-4.28, 0.82, 14.53], [-5.71, 3.29, 14.53], [-5.71, 0.0, 15.48], [-4.28, 2.47, 15.48], [-4.28, 4.12, 16.44], [-5.71, 1.65, 16.44], [-4.28, 4.12, 18.55], [-5.71, 1.65, 18.55], [-4.28, 4.12, 20.65], [-5.71, 1.65, 20.65], [-5.71, 0.0, 21.61], [-4.28, 2.47, 21.61], [-4.28, 0.82, 22.56], [-5.71, 3.29, 22.56], [-4.28, 0.82, 24.67], [-5.71, 3.29, 24.67], [-4.26, 0.81, 26.77], [-5.7, 3.28, 26.75], [-5.71, -0.01, 27.69], [-4.27, 2.46, 27.72], [-4.28, 4.1, 28.66], [-5.71, 1.63, 28.66], [-5.51, 4.08, 30.44], [-1.42, 0.67, 6.73], [-1.43, 4.15, 8.45], [-2.85, 1.62, 8.41], [-2.85, 0.0, 9.41], [-1.43, 2.48, 9.35], [-1.43, 0.84, 10.33], [-2.85, 3.28, 10.32], [-1.43, 0.82, 12.42], [-2.85, 3.29, 12.42], [-1.43, 0.82, 14.53], [-2.85, 3.29, 14.53], [-2.85, 0.0, 15.48], [-1.43, 2.47, 15.48], [-1.43, 4.12, 16.44], [-2.85, 1.65, 16.44], [-1.43, 4.12, 18.55], [-2.85, 1.65, 18.55], [-1.43, 4.12, 20.65], [-2.85, 1.65, 20.65], [-2.85, 0.0, 21.61], [-1.43, 2.47, 21.61], [-1.43, 0.82, 22.56], [-2.85, 3.29, 22.56], [-1.43, 0.82, 24.67], [-2.85, 3.29, 24.67], [-1.42, 0.8, 26.79], [-2.84, 3.29, 26.78], [-2.84, -0.01, 27.76], [-1.42, 2.46, 27.73], [-1.44, 4.08, 28.72], [-2.85, 1.66, 28.68], [-2.4, 2.74, 30.55], [-7.12, 0.67, 6.73], [-7.13, 4.15, 8.45], [-0.0, 1.62, 8.41], [-0.0, 0.0, 9.41], [-7.13, 2.48, 9.35], [-7.13, 0.84, 10.33], [-0.0, 3.28, 10.32], [-7.13, 0.82, 12.42], [0.0, 3.29, 12.42], [-7.13, 0.82, 14.53], [0.0, 3.29, 14.53], [0.0, 0.0, 15.48], [-7.13, 2.47, 15.48], [-7.13, 4.12, 16.44], [-8.56, 1.65, 16.44], [-7.13, 4.12, 18.55], [-8.56, 1.65, 18.55], [-7.13, 4.12, 20.65], [-8.56, 1.65, 20.65], [0.0, 0.0, 21.61], [-7.13, 2.47, 21.61], [-7.13, 0.82, 22.56], [0.0, 3.29, 22.56], [-7.13, 0.82, 24.67], [0.0, 3.29, 24.67], [-7.15, 0.8, 26.76], [-0.01, 3.29, 26.77], [-0.01, 4.92, 27.76], [-7.14, 2.46, 27.7], [-7.12, 4.09, 28.7], [-8.54, 1.63, 28.68], [-7.14, 1.62, 30.42], [-6.86, 2.75, 44.48], [-5.84, 0.28, 44.48], [-3.34, 0.97, 44.39], [-5.08, 3.44, 44.39], [-3.76, 4.36, 43.33], [-4.66, 1.89, 43.33], [-6.78, 1.27, 42.45], [-5.91, 3.74, 42.45], [-3.77, 2.98, 41.16], [-4.65, 0.51, 41.16], [-7.08, 4.71, 41.15], [-5.61, 2.24, 41.15], [-5.89, 3.74, 39.84], [-6.8, 1.26, 39.83], [-4.66, 1.94, 39.02], [-3.75, 4.41, 39.02], [-6.8, 2.71, 37.71], [-5.89, 0.24, 37.7], [-3.47, 0.96, 37.71], [-4.94, 3.43, 37.7], [-3.78, 4.43, 36.4], [-4.6, 1.94, 36.44], [-6.78, 1.35, 35.63], [-5.93, 3.74, 35.59], [-3.9, 3.05, 34.21], [-4.72, 0.61, 34.28], [-7.12, 4.77, 34.48], [-5.78, 2.33, 34.16], [-6.07, 3.91, 32.94], [-6.93, 1.19, 32.97], [-4.93, 1.79, 32.13], [-3.73, 4.27, 32.31], [-2.58, 2.75, 44.48], [-1.56, 0.28, 44.48], [-7.62, 0.97, 44.39], [-0.8, 3.44, 44.39], [-8.04, 4.36, 43.33], [-0.38, 1.89, 43.33], [-2.5, 1.27, 42.45], [-1.63, 3.74, 42.45], [-8.05, 2.98, 41.16], [-0.37, 0.51, 41.16], [-2.8, 4.71, 41.15], [-1.33, 2.24, 41.15], [-1.61, 3.74, 39.84], [-2.52, 1.26, 39.83], [-0.38, 1.94, 39.02], [-8.03, 4.41, 39.02], [-2.52, 2.71, 37.71], [-1.61, 0.24, 37.7], [-7.75, 0.96, 37.71], [-0.67, 3.43, 37.7], [-8.08, 4.41, 36.4], [-0.37, 1.96, 36.41], [-2.48, 1.31, 35.48], [-1.69, 3.75, 35.48], [-8.02, 3.01, 34.21], [-0.39, 0.52, 34.2], [-2.84, 4.74, 34.24], [-1.34, 2.27, 34.18], [-1.47, 3.82, 32.86], [-2.72, 1.33, 32.91], [-0.51, 1.57, 32.22], [-8.11, 4.04, 31.73]], "largest_force_eV_per_A": 0.069}, "notes_on_the_results": {"warnings": ["Alone, the slab of AgCoO₂ has states deep in its gap, as a face that isn't fully reconstructed does. Its bare levels, the dipole and the work may therefore be far from a real surface's, and so may the line-up where the crystals hardly bond.", "The joined cell has rearranged, moving an atom of Ag in AgCoO₂ by 2.5 Å, and another search could end elsewhere.", "Alone, the slab of AgCoO₂ has rearranged, moving an atom of Ag by 1.7 Å. Its bare levels are that slab's, and the work is measured against it."]}, "run_times": ["structure search with the learned potential PET-MAD and D3 (160 atoms): 562 s on 16 vCPUs (AMD EPYC).", "r²SCAN+rVV10 potentials and edges of a bulk crystal in our DFT code (8 atoms): 4 s on 16 vCPUs (AMD EPYC).", "HSE06 band edges of a bulk crystal in our DFT code (8 atoms): 9 s on 16 vCPUs (AMD EPYC).", "r²SCAN+rVV10 relaxation of a slab in our DFT code, 8 runs (64 to 160 atoms): 173 to 1,744 s each on 16 vCPUs (AMD EPYC, Intel Xeon).", "r²SCAN+rVV10 single point of a slab in our DFT code, 7 runs (64 to 160 atoms): 55 to 1,036 s each on 16 vCPUs (AMD EPYC, Intel Xeon)."]}